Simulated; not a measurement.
{"formula": "CaGaB3O7", "space_group": "Cmme", "property": "phonon spectrum", "method": {"name": "harmonic phonons by finite displacements in r²SCAN", "program": "The DFT code for the forces and phonopy 4.13 for the interpolation, with our own scripts for the force constants and sums", "known_error": "In our tests of r²SCAN on insulators without moments, the highest optical frequency at Γ, without any longitudinal shift, was typically 1.3% from the measured one (91 crystals) and the entropy at 298 K 1.2% (62), with nine in ten within about 6 and 4%, but one soft polar mode was 30% too low."}, "notes": ["The force constants are from frozen waves at 6 distinct wavevectors, on a superlattice that is at least 8 Å across.", "The LO–TO splitting is from Born charges and ε∞ found by perturbation theory with r²SCAN.", "The optical frequencies at Γ are without the shift of the longitudinal modes.", "On a superlattice under 10 Å across the displacements may be off by 5% or more, since it has few of the long waves on which they rest.", "The sums over the modes are given whether or not the crystal survives to each temperature, and leave out anharmonicity and thermal expansion.", "An instability between the calculated wavevectors could be missed, as could a weak one to a uniform strain.", "The Debye temperature is that of a Debye spectrum with the same mean frequency, and can lie far from the usual one, which rests on the sound waves.", "The dispersion's lines are in the reciprocal axes of the conventional cell, and run from Γ up to the wave that doubles the primitive cell. A point with * is interpolated, which is least sure for the lowest branches, and can make a real mode imaginary. At ζ = 0 the longitudinal modes have their shift for that direction. On a superlattice under 10 Å across, a low mode with * can be off by half or more, as one was in our test of HfVGe.", "Wavevectors q are in the reciprocal axes of the conventional cell. After ≡ comes the shortest equivalent one.", "The remaining notes are on the crystal's structure and ground state.", "The gap in r²SCAN is typically 20 to 30% too narrow, by our tests."], "structure": {"cell": {"a": 7.968, "b": 11.806, "c": 4.464}, "sites": [["Ca", "4e", 0.25, 0.25, 0], ["Ga", "4c", 0, 0, 0], ["B", "4b", 0.25, 0, 0.5], ["B", "8m", 0, 0.1379, 0.4599], ["O", "4g", 0, 0.25, 0.3296], ["O", "8m", 0, 0.1356, 0.7735], ["O", "16o", 0.1478, 0.0748, 0.3085]], "relaxed_in": "r²SCAN", "starting_structure": "a guess, made by putting other elements into another crystal's structure, and relaxing or resizing it with learned potentials"}, "values": {"has_imaginary_modes": false, "highest_frequency_cm-1": 1370, "optical_frequencies_at_gamma_cm-1": [109, 127, 127, 144, 171, 178, 191, 201, 202, 219, 249, 251, 263, 306, 309, 319, 325, 328, 336, 344, 355, 359, 379, 385, 423, 444, 451, 464, 473, 480, 507, 514, 562, 567, 587, 588, 595, 625, 628, 631, 651, 673, 713, 719, 719, 735, 736, 758, 777, 782, 792, 817, 831, 898, 923, 925, 962, 965, 966, 984, 996, 997, 1015, 1088, 1104, 1150, 1170, 1191, 1210], "highest_longitudinal_frequency_at_gamma_cm-1": 1369, "frequencies_at_zone_boundary_cm-1": {"q = (0, 0, 1/2)": [64, 120, 123, 139, 148, 152, 155, 164, 187, 204, 204, 205, 216, 218, 233, 276, 278, 296, 316, 329, 332, 357, 360, 361, 377, 389, 406, 407, 443, 446, 471, 473, 501, 514, 518, 565, 572, 586, 594, 601, 606, 618, 639, 662, 673, 703, 711, 716, 724, 748, 755, 772, 776, 776, 825, 836, 900, 905, 905, 915, 932, 984, 991, 1000, 1005, 1022, 1112, 1138, 1155, 1188, 1223, 1370], "q = (1, 0, 0) ≡ (0, 1, 0)": [93, 100, 124, 130, 146, 164, 180, 180, 187, 214, 218, 219, 224, 240, 259, 273, 289, 299, 314, 324, 326, 327, 353, 381, 382, 388, 392, 403, 462, 466, 468, 476, 480, 493, 504, 529, 546, 571, 606, 610, 615, 624, 634, 643, 662, 693, 703, 708, 743, 749, 766, 766, 787, 809, 814, 834, 927, 960, 963, 967, 980, 984, 985, 987, 1067, 1083, 1094, 1104, 1152, 1167, 1188, 1198], "q = (1, 0, 1/2)": [110, 142, 144, 155, 160, 163, 180, 196, 198, 213, 216, 217, 243, 254, 260, 267, 275, 302, 306, 317, 333, 344, 344, 346, 370, 382, 413, 435, 437, 459, 474, 474, 484, 487, 511, 549, 568, 584, 598, 609, 614, 619, 624, 648, 661, 694, 696, 705, 739, 746, 747, 755, 765, 805, 809, 820, 912, 925, 935, 943, 951, 982, 987, 1004, 1030, 1068, 1087, 1096, 1140, 1255, 1261, 1262], "q = (1/2, 1/2, 0)": [112, 112, 116, 116, 153, 153, 161, 161, 177, 177, 209, 209, 231, 231, 277, 277, 291, 291, 321, 321, 337, 337, 357, 357, 372, 372, 418, 418, 438, 438, 482, 482, 484, 484, 530, 530, 563, 563, 595, 595, 620, 620, 646, 646, 700, 700, 712, 712, 753, 753, 791, 791, 799, 799, 817, 817, 919, 919, 949, 949, 982, 982, 999, 999, 1056, 1056, 1097, 1097, 1173, 1173, 1186, 1186], "q = (1/2, 1/2, 1/2)": [130, 130, 139, 139, 154, 154, 179, 179, 209, 209, 216, 216, 238, 238, 251, 251, 269, 269, 312, 312, 333, 333, 374, 374, 386, 386, 411, 411, 434, 434, 477, 477, 490, 490, 544, 544, 567, 567, 594, 594, 616, 616, 655, 655, 689, 689, 701, 701, 748, 748, 765, 765, 794, 794, 808, 808, 900, 900, 915, 915, 965, 965, 999, 999, 1031, 1031, 1116, 1116, 1172, 1172, 1289, 1289]}, "dispersion_cm-1": {"(ζ, 0, 0)": {"ζ = 0": [0, 0, 0, 127, 127, 128, 144, 171, 178, 191, 201, 219, 249, 251, 256, 277, 306, 309, 319, 325, 328, 336, 344, 355, 359, 379, 386, 423, 444, 451, 464, 473, 480, 511, 514, 562, 567, 587, 588, 595, 628, 631, 641, 651, 673, 713, 719, 735, 736, 758, 777, 782, 792, 817, 831, 892, 898, 923, 925, 962, 965, 966, 996, 997, 1015, 1067, 1088, 1104, 1150, 1170, 1191, 1210], "ζ = 1/2*": [92, 96, 132, 135, 138, 157, 158, 163, 180, 187, 188, 211, 233, 269, 270, 276, 288, 297, 309, 319, 326, 329, 349, 367, 368, 393, 418, 420, 435, 454, 455, 472, 480, 501, 510, 533, 569, 578, 604, 607, 616, 639, 646, 647, 652, 694, 706, 744, 745, 760, 786, 791, 797, 803, 817, 827, 927, 931, 939, 952, 966, 974, 995, 1004, 1045, 1079, 1082, 1120, 1139, 1169, 1194, 1195], "ζ = 1": [93, 100, 124, 130, 146, 164, 180, 180, 187, 214, 218, 219, 224, 240, 259, 273, 289, 299, 314, 324, 326, 327, 353, 381, 382, 388, 392, 403, 462, 466, 468, 476, 480, 493, 504, 529, 546, 571, 606, 610, 615, 624, 634, 643, 662, 693, 703, 708, 743, 749, 766, 766, 787, 809, 814, 834, 927, 960, 963, 967, 980, 984, 985, 987, 1067, 1083, 1094, 1104, 1152, 1167, 1188, 1198]}, "(0, ζ, 0)": {"ζ = 0": [0, 0, 0, 109, 127, 127, 144, 171, 191, 201, 202, 218, 235, 249, 251, 263, 306, 316, 319, 325, 328, 336, 344, 355, 359, 385, 387, 423, 444, 451, 464, 473, 480, 507, 514, 562, 567, 587, 588, 595, 625, 628, 636, 651, 673, 719, 719, 735, 736, 758, 777, 778, 782, 796, 817, 831, 898, 925, 962, 965, 966, 984, 996, 997, 1015, 1059, 1088, 1120, 1170, 1191, 1197, 1210], "ζ = 1/2*": [67, 72, 104, 136, 141, 148, 169, 181, 186, 200, 200, 207, 231, 235, 249, 259, 305, 316, 322, 326, 333, 336, 348, 349, 366, 384, 386, 403, 461, 473, 475, 478, 494, 494, 527, 534, 557, 560, 574, 601, 615, 618, 631, 681, 686, 690, 715, 729, 739, 752, 762, 772, 782, 790, 829, 829, 927, 927, 960, 970, 971, 987, 993, 1005, 1028, 1061, 1101, 1107, 1168, 1180, 1196, 1198], "ζ = 1": [93, 100, 124, 130, 146, 164, 180, 180, 187, 214, 218, 219, 224, 240, 259, 273, 289, 299, 314, 324, 326, 327, 353, 381, 382, 388, 392, 403, 462, 466, 468, 476, 480, 493, 504, 529, 546, 571, 606, 610, 615, 624, 634, 643, 662, 693, 703, 708, 743, 749, 766, 766, 787, 809, 814, 834, 927, 960, 963, 967, 980, 984, 985, 987, 1067, 1083, 1094, 1104, 1152, 1167, 1188, 1198]}, "(0, 0, ζ)": {"ζ = 0": [0, 0, 0, 109, 127, 127, 157, 171, 178, 194, 201, 202, 219, 249, 251, 263, 306, 309, 319, 328, 336, 344, 355, 359, 379, 385, 423, 425, 451, 460, 466, 473, 480, 507, 514, 562, 572, 587, 588, 595, 625, 628, 631, 651, 673, 713, 719, 719, 735, 736, 759, 777, 782, 792, 817, 831, 898, 923, 925, 962, 966, 967, 984, 996, 1007, 1015, 1088, 1104, 1150, 1170, 1191, 1369], "ζ = 1/4*": [73, 93, 100, 124, 126, 154, 176, 178, 181, 186, 197, 197, 219, 227, 228, 267, 275, 298, 306, 326, 352, 354, 367, 376, 377, 385, 407, 424, 441, 449, 468, 473, 484, 509, 519, 567, 572, 588, 590, 596, 616, 626, 633, 656, 673, 702, 717, 720, 725, 747, 757, 775, 776, 783, 821, 832, 899, 911, 915, 941, 942, 984, 990, 994, 1005, 1020, 1108, 1135, 1144, 1179, 1199, 1370], "ζ = 1/2": [64, 120, 123, 139, 148, 152, 155, 164, 187, 204, 204, 205, 216, 218, 233, 276, 278, 296, 316, 329, 332, 357, 360, 361, 377, 389, 406, 407, 443, 446, 471, 473, 501, 514, 518, 565, 572, 586, 594, 601, 606, 618, 639, 662, 673, 703, 711, 716, 724, 748, 755, 772, 776, 776, 825, 836, 900, 905, 905, 915, 932, 984, 991, 1000, 1005, 1022, 1112, 1138, 1155, 1188, 1223, 1370]}}, "density_of_states": {"bin_width_cm-1": 100, "percent_of_modes": [1, 13, 11, 12, 10, 8, 10, 11, 4, 10, 4, 5, 2, 0]}, "mean_frequency_cm-1": 579, "mean_frequency_by_element_cm-1": {"Ca": 172, "Ga": 245, "B": 841, "O": 572}, "debye_temperature_of_the_mean_frequency_K": 1110, "widest_gap_cm-1": 0, "zero_point_energy_meV_per_atom": 107.6, "vibrational_free_energy_meV_per_atom": {"50 K": 108, "100 K": 107, "200 K": 103, "298 K": 93, "600 K": 37, "1000 K": -87}, "vibrational_entropy_J_per_K_mol_atoms": {"50 K": 0.4, "100 K": 2.0, "200 K": 6.7, "298 K": 11.5, "600 K": 23.9, "1000 K": 35.2}, "isochoric_heat_capacity_J_per_K_mol_atoms": {"50 K": 1.1, "100 K": 4.2, "200 K": 9.8, "298 K": 14.2, "600 K": 20.7, "1000 K": 23.2}, "isochoric_specific_heat_at_298_K_J_per_g_K": 0.669, "mean_on_site_force_constant_N_per_m": {"Ca": 84, "Ga": 324, "B": 504, "O": 373}, "rms_displacement_along_one_axis_at_298_K_Å": {"Ca": 0.091, "Ga": 0.058, "B": 0.06, "O": 0.064}, "rms_displacement_along_one_axis_at_0_K_Å": {"Ca": 0.052, "Ga": 0.035, "B": 0.049, "O": 0.049}, "rms_displacement_by_axis_at_298_K_Å": {"Ca": {"a": 0.093, "b": 0.091, "c": 0.09}, "Ga": {"a": 0.069, "b": 0.053, "c": 0.05}, "B": {"a": 0.064, "b": 0.058, "c": 0.057}, "O": {"a": 0.072, "b": 0.061, "c": 0.059}}}, "ground_state": {"method": "r²SCAN", "program": "dft", "energy_above_hull_meV_per_atom": 4, "magnetic_order": "none"}, "notes_on_the_results": {"notes": ["The zone's boundary is listed only where a wave doubles the cell. The softest mode there has 49% of its kinetic energy on O and 42% on Ca. O moves furthest.", "The spectrum has no gap wider than 6 cm⁻¹."]}, "run_times": {"this_property": ["r²SCAN single point (24 atoms, 64 k-points): 17 s on 4 vCPUs (AMD EPYC).", "r²SCAN single point, 98 runs: from 7 s (24 atoms, 64 k-points) to 21 s (48 atoms, 32 k-points) on 16 vCPUs (AMD EPYC), summing to 24 min.", "r²SCAN DFPT permittivity and Born charges with their ground state (24 atoms, 54 k-points, further k-points of its own for the field's response): 12 s on 16 vCPUs (AMD EPYC).", "phonopy, phonon spectrum and thermal properties from given force constants (24 atoms): 5 s on 4 vCPUs (AMD EPYC).", "phonopy, phonon density of states from given force constants (24 atoms): 2 s on 4 vCPUs (AMD EPYC).", "phonopy, phonon dispersion from given force constants (24 atoms): 2 s on 4 vCPUs (AMD EPYC).", "Together these used 6.6 vCPU-hours."]}}